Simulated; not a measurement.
{"property": "binding of a point defect to a dislocation", "host": "Zr", "host_structure": "hcp", "dislocation": "prismatic ⟨a⟩ edge dislocation", "burgers_vector": "1/3⟨11-20⟩, 3.18 Å long", "line": "[0001]", "glide_plane": "{1-100}", "defect": "interstitial He", "series": ["Interstitials at the prismatic ⟨a⟩ edge dislocation in Zr, by defect", "Interstitial He at the dislocations of Zr, by dislocation", "Interstitial He at the prismatic ⟨a⟩ edge dislocation in hcp elements, by host"], "definition": "The defect's energy in the perfect crystal less that at its best place found at the core, each over the same cell without it, so that a positive value means attraction. The defect is defined by the atoms added and removed, and may take any shape.", "cell": "A periodic cell of 648 atoms, 10.2 Å long along the line, has two straight dislocations of opposite sign. Each lies 25 Å from the nearest other, and the cell was strained to cancel its mean normal stresses across the line, which leaves shear stresses of up to 0.1 GPa. Like dislocations repeat every 43 Å on a glide plane, which makes a split or spread core narrower than a lone one. One dislocation takes the defect.", "method": "Plane-wave PAW DFT in our DFT code, at 0 K, with no vibrations or spin–orbit coupling. Every run has a cutoff of 330 eV (the middle of its fade, and below the program's default for many elements) and Gaussian smearing of 0.25 eV. PBEsol relaxed the structures, at its own lattice. The values in r²SCAN and RPBE are single points on those, scaled to each one's own volume. Each supercell's energy follows our DFT code's search for lower electronic states, magnetic ones included. The reference is a perfect supercell of 256 atoms with the same length along the line. Forces are under 0.02 eV/Å, with the atoms over 13 Å across the line from the defect held, on a 1×1×2 k-mesh that is shifted by a quarter step. Half-shifted meshes of 2×2×6 and 3×3×6 in the two cells, run from the same moments with no new search, change PBEsol's binding by +0.00 eV, which is added to each method's value. They also decide between places within 0.08 eV.", "search": "At the core the learned potential PET-MAD made 72 relaxations, from unlike hollows and other places and from random leaps. DFT relaxed 4 structures: the lowest of those. The perfect crystal was searched likewise, with 4 in DFT.", "known_errors": "This kind of calculation narrowly missed its check against measurements. r²SCAN gave 9 of 13 bindings within a factor of 1.5 (median error 18%), while H in Al, N in Fe, O in Ta and Ag in Al were 36 to 70% too weak. Differences between like cases had 13 of 16 signs right, but a median error of 53%, where 50% was allowed. That covers only the hosts Al, Fe, Ni, Cu, Ag, Ta and W. In a test with embedded-atom potentials, this cell bound a vacancy 27% more strongly in Mg and 57% more strongly in Zr than a cell over twice as wide. In 5 DFT repeats, a line at least half as long again changed the binding by 0.015 eV (3%) on average. In 11 random cases, a search twice as wide and from another seed changed none by over 0.03 eV (3%). On nine bindings in Al, Cu, Mo and W, eight of them in smaller cells, r²SCAN in VASP differed by 0.012 eV (2%) on average, and by at most 0.035 eV (9%). On 27 in Al, Nb and Ta it differed by 0.029 eV (4%) on average, and most for Fe, whose moments differed too: by 0.12 eV (14%) in Ta, and by 0.23 eV in Nb, where our DFT code found no binding. In 58 tests of r²SCAN, PBEsol and RPBE on small cells, these settings gave forces within 0.5% of those at 600 eV with the default cores.", "binding_energy_eV": {"PBEsol": 0.3, "r²SCAN": 0.39, "RPBE": 0.35}, "agreement": "All find attraction. They span 0.09 eV, or 26% of their mean size.", "by_place": {"about": "PBEsol's binding at each unlike place that it relaxed, on the relaxations' mesh, plus the finer meshes' change of the best place's binding. So the other rows can be 0.1 eV off.", "columns": ["x from the core's middle (Å)", "y", "the clean site's volume (% over the crystal's)", "nearest atoms", "binding (eV)"], "rows": [[-6.2, 1.5, 3.4, "3 Zr at 2.06–2.11 Å", 0.3], [-3.4, 1.3, 4.1, "3 Zr at 2.07–2.11 Å", 0.25], [-0.5, -0.5, 1.7, "3 Zr at 2.08–2.09 Å", 0.18]]}, "structures_in_PBEsol": {"about": "Of the main states. Atoms are given in Å from the guest, with z along the line, and at the core y normal to {1-100}. The crystal's nearest neighbours are 3.17 Å apart. An interstitial's clean site is the six nearest atoms of the clean cell. A Löwdin charge depends on its basis, and suits only a comparison of the two places.", "clean_core": {"atoms_unlike_the_crystal's_by_common_neighbour_analysis_in_5.12_ang_of_line": {"other": 16}}, "at_the_core": {"ang_from_the_core's_middle": 6.4, "side": "away from the extra half-plane (stretched)", "clean_site's_Voronoi_volume_percent_over_the_crystal's": 3.4, "nearest_atoms": "3 Zr at 2.06–2.11 Å", "host_atoms_that_moved_over_0.3_bonds": 0, "Lowdin_charge_e": 0.2, "moment_added_to_the_cell_muB": 0.0, "atoms": ["He 0.00 0.00 0.00", "Zr 0.88 -0.05 -1.86", "Zr -1.34 1.12 1.11", "Zr -0.17 -1.81 1.06", "Zr 2.42 1.10 1.00", "Zr -2.76 0.15 -1.64", "Zr -0.95 2.84 -1.58", "Zr 2.79 -1.73 0.99", "Zr 0.74 0.05 3.47", "Zr -1.68 -2.73 -1.62", "Zr 1.29 -2.99 -1.59", "Zr -3.19 -1.61 0.98", "Zr 0.68 3.64 1.00", "Zr 2.39 2.78 -1.60", "Zr -1.01 1.08 -4.12", "Zr 4.08 -0.05 -1.62", "Zr -2.68 0.14 3.59", "Zr -0.18 -1.76 -4.21", "Zr -0.95 2.88 3.58", "Zr -4.44 1.16 0.97", "Zr -2.60 3.84 0.97"]}, "in_the_perfect_crystal": {"nearest_atoms": "3 Zr at 2.02 Å", "host_atoms_that_moved_over_0.3_bonds": 0, "Lowdin_charge_e": 0.21, "moment_added_to_the_cell_muB": 0.0, "atoms": ["He 0.00 0.00 0.00", "Zr 1.75 -1.01 0.00", "Zr -1.75 -1.01 0.00", "Zr 0.00 2.02 0.00", "Zr 1.60 0.92 -2.60", "Zr -1.60 0.92 -2.60", "Zr -1.60 0.92 2.60", "Zr 1.60 0.92 2.60", "Zr 0.00 -1.85 -2.60", "Zr 0.00 -1.85 2.60", "Zr -3.19 1.84 0.00", "Zr 3.19 1.84 0.00", "Zr 0.00 -3.68 0.00", "Zr 0.00 3.70 -2.57", "Zr 0.00 3.70 2.58", "Zr 3.21 -1.86 -2.57", "Zr 3.21 -1.86 2.58", "Zr -3.21 -1.86 -2.57", "Zr -3.21 -1.86 2.58"]}}, "run_times": ["PBEsol relaxation of the host alone in the dipole's cell, with a search for lower electronic states, in our DFT code (648 atoms): 279 s on one H100.", "a search of a defect's sites and shapes, with the learned potential PET-MAD, 2 runs (256 to 648 atoms): 124 to 485 s each on 16 vCPUs (AMD EPYC, Intel Xeon).", "PBEsol relaxation of the defect in the dipole's cell, with a search for lower electronic states, in our DFT code, 4 runs (649 atoms): 204 to 227 s each on one H100.", "PBEsol single point of the host alone in the dipole's cell, on a finer mesh, in our DFT code (648 atoms): 116 s on one H100.", "PBEsol single point of the defect in the dipole's cell, on a finer mesh, in our DFT code, 2 runs (649 atoms): 137 to 147 s each on one H100.", "r²SCAN single point of the defect in the dipole's cell, with a search for lower electronic states, in our DFT code (649 atoms): 407 s on one H100.", "r²SCAN single point of the host alone in the dipole's cell, with a search for lower electronic states, in our DFT code (648 atoms): 447 s on one H100.", "RPBE single point of the defect in the dipole's cell, with a search for lower electronic states, in our DFT code (649 atoms): 189 s on one H100.", "RPBE single point of the host alone in the dipole's cell, with a search for lower electronic states, in our DFT code (648 atoms): 210 s on one H100.", "PBEsol relaxation of the host alone in the perfect supercell, with a search for lower electronic states, in our DFT code (256 atoms): 39 s on one H100.", "PBEsol relaxation of the defect in the perfect supercell, with a search for lower electronic states, in our DFT code, 4 runs (257 atoms): 42 to 47 s each on one H100.", "PBEsol single point of the host alone in the perfect supercell, on a finer mesh, in our DFT code (256 atoms): 26 s on one H100.", "PBEsol single point of the defect in the perfect supercell, on a finer mesh, in our DFT code (257 atoms): 30 s on one H100.", "r²SCAN single point of the defect in the perfect supercell, with a search for lower electronic states, in our DFT code (257 atoms): 64 s on one H100.", "r²SCAN single point of the host alone in the perfect supercell, with a search for lower electronic states, in our DFT code (256 atoms): 64 s on one H100.", "RPBE single point of the defect in the perfect supercell, with a search for lower electronic states, in our DFT code (257 atoms): 39 s on one H100.", "RPBE single point of the host alone in the perfect supercell, with a search for lower electronic states, in our DFT code (256 atoms): 40 s on one H100."]}